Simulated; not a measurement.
{"formula": "CsBS2", "space_group": "R-3c", "property": "orbital make-up of the electronic states", "method": {"name": "r²SCAN+rVV10, with Löwdin's projections of the states", "program": "our DFT code", "known_error": "In our tests on 61 crystals, our DFT code and VASP agreed within 0.05 eV on a centre and 1 point on a share nine times in ten, but another choice of orbitals often changes a share by 10 to 60% of itself, and typically moves a centre by 0.1 eV, or by 0.3 for an early metal's d and 0.7 for a metal's p."}, "notes": ["Our DFT code projects the states on free atoms' orbitals, made orthogonal by Löwdin's method, and our own script averages over energy, so counts and shares are approximate.", "A shell's centre is the mean energy of the middle 80% of its filled states, over all its element's atoms, and its marks are the means around their 10% and 90% points. Its count includes its share of the bonds, so a formally empty shell has one too.", "Energies are from the valence-band top, and states are counted down to −17 eV. A shell may have gaps between its marks, so its centre is a mean and needn't be a level. Weight in a distant band can pull a mark far out, and the centre too.", "The shares of the highest filled and the lowest empty state are means over any states that are degenerate with them. Those within 0.3 eV can differ, since a flatter band nearby can outweigh that state.", "The rest of the states lies in shells that aren't named, such as most elements' outer s, or in no orbital, as between the atoms. Most metals' empty p shells aren't projected on, so their neighbours' counts and shares take in part of that weight.", "The empty d shell of Cs isn't projected on, so the other atoms' shares take in part of that weight.", "These states are calculated without spin–orbit coupling, which would split Cs 5p.", "The remaining notes are on the crystal's structure and ground state.", "The gap in r²SCAN+rVV10 is typically 20 to 30% too narrow, by our tests."], "values": {"filled_shells": {"Cs 5p": {"electrons_per_atom": 6.0, "centre_eV": -7.57, "lower_mark_eV": -7.8, "upper_mark_eV": -7.1}, "B 2p": {"electrons_per_atom": 2.3, "centre_eV": null, "lower_mark_eV": null, "upper_mark_eV": -2.1}, "S 3p": {"electrons_per_atom": 4.6, "centre_eV": -2.2, "lower_mark_eV": -6.2, "upper_mark_eV": -0.4}}, "shares_within_0.3_eV_of_the_valence_band_top_percent": {"S 3p": 94, "B 2p": 1, "the rest": 5}, "shares_within_0.3_eV_of_the_conduction_band_bottom_percent": {"B 2p": 59, "S 3p": 24, "the rest": 17}, "shares_of_the_highest_filled_state_percent": {"S 3p": 97, "the rest": 3}, "shares_of_the_lowest_empty_state_percent": {"B 2p": 58, "S 3p": 22, "the rest": 20}}, "structure": {"cell": {"a": 16.384, "c": 9.229}, "sites": [["Cs", "18e", 0.4432, 0, 0.25], ["B", "18e", 0.1099, 0, 0.25], ["S", "18e", 0.2182, 0, 0.25], ["S", "18e", 0.8862, 0, 0.25]], "relaxed_in": "r²SCAN+rVV10", "starting_structure": "a guess, made by putting other elements into another crystal's structure, and relaxing or resizing it with learned potentials"}, "ground_state": {"method": "r²SCAN+rVV10", "program": "our DFT code", "energy_above_hull_meV_per_atom": 0, "magnetic_order": "none"}, "notes_on_the_results": {"notes": ["Part of B 2p lies far down, among the s bands, which pull its lower mark down to −13.0 eV, and can pull its centre too, which comes out at −5.93 eV, so neither is given as a value.", "The highest energy at which Cs 5p holds most of the states is −7.36 eV, and the next band begins 0.35 eV above that."]}, "run_times": {"this_property": ["Our DFT code, r²SCAN+rVV10 single point with density of states (24 atoms, 4×4×4 k-mesh, 7×7×7 k-mesh for the density of states): 59 s on 16 vCPUs (Intel Xeon)."]}}